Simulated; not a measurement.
{"series": "On CuI(110), one Cu atom takes 2 of a neutral base", "what_changes": "the ligand", "about": "These values are gathered from the members' own records, and the series may have further members that aren't given here. A pair of members is compared in the methods that have both. The methods disagree on it if two put it in opposite orders, each by more than any stated margin, and it's otherwise too close to tell if one is within that margin. Signs are counted likewise. A percentage is null where the mean size is within the margin. Agreement between methods doesn't show that they're right.", "quantities": [{"quantity": "the energy to take up the last ligand, in eV", "methods_and_checks": ["A model of a step in thermal atomic layer etching. Materials and reagents are varied systematically, so this pair needn't be a known or workable etch. Each value is the energy of its equation's right side less the left, so a large positive one is a very unfavourable step. What isn't in square brackets is a gas. Each gas is the one written molecule, though some would condense or form dimers, as those of Al and Ga do strongly. Plane-wave PAW DFT, with no zero-point terms. Learned potentials proposed the structures, r²SCAN+rVV10 converged them, and any other method is a single point on those. RPBE has no dispersion term, so can put a state that dispersion binds, as it does a large adsorbed molecule, far too high. This sort of step hasn't been checked against measurements on surfaces. With two or more ligands on the atom, one search alone can miss a far lower form. "], "members": [{"member": "CO", "note": "[Cu with 1 CO] + CO → [Cu with 2 CO]. With 2 CO, the Cu atom has moved 4.1 Å from its site, and is already partly removed. By a learned potential, the surface with 2 CO on its Cu atom is metastable by about 0.4 eV. Its own record lists a doubt.", "r²SCAN+rVV10": -0.44, "HSE06-D3(BJ)": 0.32, "rev-vdW-DF2": -0.34, "RPBE": 0.12}, {"member": "PMe₃", "note": "[Cu with 1 PMe₃] + PMe₃ → [Cu with 2 PMe₃]. With 2 PMe₃, the Cu atom has moved 5.2 Å from its site, and is already partly removed. PMe₃ is trimethylphosphine. Its own record lists a doubt.", "r²SCAN+rVV10": -1.14, "HSE06-D3(BJ)": -0.99, "rev-vdW-DF2": -0.96, "RPBE": -0.13, "ωB97M-V": -0.92}, {"member": "py", "note": "[Cu with 1 py] + pyridine → [Cu with 2 py]. With 2 py, the Cu atom has moved 4.9 Å from its site, and is already partly removed. py is pyridine. Its own record lists a doubt.", "r²SCAN+rVV10": -0.7, "HSE06-D3(BJ)": -0.51, "rev-vdW-DF2": -0.59, "RPBE": 0.12, "ωB97M-V": -0.51}], "agreement": {"margin": 0.03, "all methods but RPBE": {"on_each_member's_sign": {"agree": 2, "disagree": 1}, "on_each_pair's_order": {"agree": 3, "disagree": 0}}, "all methods": {"on_each_member's_sign": {"agree": 1, "disagree": 2}, "on_each_pair's_order": {"agree": 2, "disagree": 0, "too_close_to_tell": 1}}, "HSE06-D3(BJ) against r²SCAN+rVV10": {"on_each_member's_sign": {"agree": 2, "disagree": 1}, "on_each_pair's_order": {"agree": 3, "disagree": 0}, "mean_difference": 0.367, "mean_absolute_difference_as_percent_of_the_mean_size": 48.2, "mean_absolute_difference_in_changes_between_members_as_percent_of_their_mean_size": 87.1}, "rev-vdW-DF2 against r²SCAN+rVV10": {"on_each_member's_sign": {"agree": 3, "disagree": 0}, "on_each_pair's_order": {"agree": 3, "disagree": 0}, "mean_difference": 0.13, "mean_absolute_difference_as_percent_of_the_mean_size": 17.1, "mean_absolute_difference_in_changes_between_members_as_percent_of_their_mean_size": 11.4}, "ωB97M-V against r²SCAN+rVV10": {"on_each_member's_sign": {"agree": 2, "disagree": 0}, "on_each_pair's_order": {"agree": 1, "disagree": 0}, "mean_difference": 0.205, "mean_absolute_difference_as_percent_of_the_mean_size": 22.3, "mean_absolute_difference_in_changes_between_members_as_percent_of_their_mean_size": 6.8}, "RPBE against r²SCAN+rVV10": {"on_each_member's_sign": {"agree": 1, "disagree": 2}, "on_each_pair's_order": {"agree": 2, "disagree": 0, "too_close_to_tell": 1}, "mean_difference": 0.797, "mean_absolute_difference_as_percent_of_the_mean_size": 104.8, "mean_absolute_difference_in_changes_between_members_as_percent_of_their_mean_size": 64.3}}}, {"quantity": "the energy for the atom to leave with its ligands, in eV", "methods_and_checks": ["A model of a step in thermal atomic layer etching. Materials and reagents are varied systematically, so this pair needn't be a known or workable etch. Each value is the energy of its equation's right side less the left, so a large positive one is a very unfavourable step. What isn't in square brackets is a gas. Each gas is the one written molecule, though some would condense or form dimers, as those of Al and Ga do strongly. Plane-wave PAW DFT, with no zero-point terms. Learned potentials proposed the structures, r²SCAN+rVV10 converged them, and any other method is a single point on those. RPBE has no dispersion term, so can put a state that dispersion binds, as it does a large adsorbed molecule, far too high. This sort of step hasn't been checked against measurements on surfaces. With two or more ligands on the atom, one search alone can miss a far lower form. "], "members": [{"member": "CO", "note": "[Cu with 2 CO] → [vacancy] + CuI(CO)₂. With 2 CO, the Cu atom has moved 4.1 Å from its site, and is already partly removed. By a learned potential, the surface with 2 CO on its Cu atom is metastable by about 0.4 eV. In r²SCAN+rVV10 the vacancy can heal by 1.1 eV. Its own record lists a doubt.", "r²SCAN+rVV10": 2.33, "HSE06-D3(BJ)": 2.71, "rev-vdW-DF2": 1.93, "RPBE": 0.16}, {"member": "PMe₃", "note": "[Cu with 2 PMe₃] → [vacancy] + CuI(PMe₃)₂. With 2 PMe₃, the Cu atom has moved 5.2 Å from its site, and is already partly removed. In r²SCAN+rVV10 the vacancy can heal by 1.1 eV. Its own record lists a doubt.", "r²SCAN+rVV10": 2.7, "HSE06-D3(BJ)": 3.58, "rev-vdW-DF2": 2.28, "RPBE": -0.09, "ωB97M-V": 3.08}, {"member": "py", "note": "[Cu with 2 py] → [vacancy] + CuI(py)₂. With 2 py, the Cu atom has moved 4.9 Å from its site, and is already partly removed. In r²SCAN+rVV10 the vacancy can heal by 1.1 eV. Its own record lists a doubt.", "r²SCAN+rVV10": 2.8, "HSE06-D3(BJ)": 3.64, "rev-vdW-DF2": 2.36, "RPBE": 0.15, "ωB97M-V": 3.18}], "agreement": {"margin": 0.03, "all methods but RPBE": {"on_each_member's_sign": {"agree": 3, "disagree": 0}, "on_each_pair's_order": {"agree": 3, "disagree": 0}}, "all methods": {"on_each_member's_sign": {"agree": 2, "disagree": 1}, "on_each_pair's_order": {"agree": 1, "disagree": 1, "too_close_to_tell": 1}}, "HSE06-D3(BJ) against r²SCAN+rVV10": {"on_each_member's_sign": {"agree": 3, "disagree": 0}, "on_each_pair's_order": {"agree": 3, "disagree": 0}, "mean_difference": 0.7, "mean_absolute_difference_as_percent_of_the_mean_size": 26.8, "mean_absolute_difference_in_changes_between_members_as_percent_of_their_mean_size": 106.4}, "rev-vdW-DF2 against r²SCAN+rVV10": {"on_each_member's_sign": {"agree": 3, "disagree": 0}, "on_each_pair's_order": {"agree": 3, "disagree": 0}, "mean_difference": -0.42, "mean_absolute_difference_as_percent_of_the_mean_size": 16.1, "mean_absolute_difference_in_changes_between_members_as_percent_of_their_mean_size": 8.5}, "ωB97M-V against r²SCAN+rVV10": {"on_each_member's_sign": {"agree": 2, "disagree": 0}, "on_each_pair's_order": {"agree": 1, "disagree": 0}, "mean_difference": 0.38, "mean_absolute_difference_as_percent_of_the_mean_size": 13.8, "mean_absolute_difference_in_changes_between_members_as_percent_of_their_mean_size": 0.0}, "RPBE against r²SCAN+rVV10": {"on_each_member's_sign": {"agree": 2, "disagree": 1}, "on_each_pair's_order": {"agree": 1, "disagree": 1, "too_close_to_tell": 1}, "mean_difference": -2.54, "mean_absolute_difference_as_percent_of_the_mean_size": 97.2, "mean_absolute_difference_in_changes_between_members_as_percent_of_their_mean_size": 131.9}}}, {"quantity": "the energy of the whole removal from this site, in eV", "methods_and_checks": ["A model of a step in thermal atomic layer etching. Materials and reagents are varied systematically, so this pair needn't be a known or workable etch. Each value is the energy of its equation's right side less the left, so a large positive one is a very unfavourable step. What isn't in square brackets is a gas. Each gas is the one written molecule, though some would condense or form dimers, as those of Al and Ga do strongly. Plane-wave PAW DFT, with no zero-point terms. Learned potentials proposed the structures, r²SCAN+rVV10 converged them, and any other method is a single point on those. RPBE has no dispersion term, so can put a state that dispersion binds, as it does a large adsorbed molecule, far too high. This sort of step hasn't been checked against measurements on surfaces. With two or more ligands on the atom, one search alone can miss a far lower form. "], "members": [{"member": "CO", "note": "[surface] + 2 CO → [vacancy] + CuI(CO)₂. In r²SCAN+rVV10 the vacancy can heal by 1.1 eV. Its own record lists a doubt.", "r²SCAN+rVV10": 0.92, "HSE06-D3(BJ)": 2.31, "rev-vdW-DF2": 0.73, "RPBE": -0.3, "ωB97M-V": 2.21}, {"member": "PMe₃", "note": "[surface] + 2 PMe₃ → [vacancy] + CuI(PMe₃)₂. In r²SCAN+rVV10 the vacancy can heal by 1.1 eV. Its own record lists a doubt.", "r²SCAN+rVV10": 0.15, "HSE06-D3(BJ)": 1.2, "rev-vdW-DF2": 0.08, "RPBE": -0.7, "ωB97M-V": 0.94}, {"member": "py", "note": "[surface] + 2 pyridine → [vacancy] + CuI(py)₂. In r²SCAN+rVV10 the vacancy can heal by 1.1 eV. Its own record lists a doubt.", "r²SCAN+rVV10": 1.04, "HSE06-D3(BJ)": 2.12, "rev-vdW-DF2": 0.83, "RPBE": 0.08, "ωB97M-V": 1.73}], "agreement": {"margin": 0.03, "all methods but RPBE": {"on_each_member's_sign": {"agree": 3, "disagree": 0}, "on_each_pair's_order": {"agree": 2, "disagree": 1}}, "all methods": {"on_each_member's_sign": {"agree": 1, "disagree": 2}, "on_each_pair's_order": {"agree": 2, "disagree": 1}}, "HSE06-D3(BJ) against r²SCAN+rVV10": {"on_each_member's_sign": {"agree": 3, "disagree": 0}, "on_each_pair's_order": {"agree": 2, "disagree": 1}, "mean_difference": 1.17, "mean_absolute_difference_as_percent_of_the_mean_size": 166.8, "mean_absolute_difference_in_changes_between_members_as_percent_of_their_mean_size": 38.2}, "rev-vdW-DF2 against r²SCAN+rVV10": {"on_each_member's_sign": {"agree": 3, "disagree": 0}, "on_each_pair's_order": {"agree": 3, "disagree": 0}, "mean_difference": -0.157, "mean_absolute_difference_as_percent_of_the_mean_size": 22.3, "mean_absolute_difference_in_changes_between_members_as_percent_of_their_mean_size": 15.7}, "ωB97M-V against r²SCAN+rVV10": {"on_each_member's_sign": {"agree": 3, "disagree": 0}, "on_each_pair's_order": {"agree": 2, "disagree": 1}, "mean_difference": 0.923, "mean_absolute_difference_as_percent_of_the_mean_size": 131.3, "mean_absolute_difference_in_changes_between_members_as_percent_of_their_mean_size": 67.4}, "RPBE against r²SCAN+rVV10": {"on_each_member's_sign": {"agree": 1, "disagree": 2}, "on_each_pair's_order": {"agree": 3, "disagree": 0}, "mean_difference": -1.01, "mean_absolute_difference_as_percent_of_the_mean_size": 143.6, "mean_absolute_difference_in_changes_between_members_as_percent_of_their_mean_size": 41.6}}}, {"quantity": "the energy of the whole removal from the bulk crystal, in eV", "methods_and_checks": ["A model of a step in thermal atomic layer etching. Materials and reagents are varied systematically, so this pair needn't be a known or workable etch. Each value is the energy of its equation's right side less the left, so a large positive one is a very unfavourable step. What isn't in square brackets is a gas. Each gas is the one written molecule, though some would condense or form dimers, as those of Al and Ga do strongly. Plane-wave PAW DFT, with no zero-point terms. Learned potentials proposed the structures, r²SCAN+rVV10 converged them, and any other method is a single point on those. RPBE has no dispersion term, so can put a state that dispersion binds, as it does a large adsorbed molecule, far too high. This sort of step hasn't been checked against measurements on surfaces. With two or more ligands on the atom, one search alone can miss a far lower form. "], "members": [{"member": "CO", "note": "[Cu's share of the crystal] + 2 CO → CuI(CO)₂. Its own record lists a doubt.", "r²SCAN+rVV10": -0.11, "HSE06-D3(BJ)": 0.7, "rev-vdW-DF2": -0.15, "RPBE": -0.65, "ωB97M-V": 0.73}, {"member": "PMe₃", "note": "[Cu's share of the crystal] + 2 PMe₃ → CuI(PMe₃)₂. Its own record lists a doubt.", "r²SCAN+rVV10": -0.88, "HSE06-D3(BJ)": -0.41, "rev-vdW-DF2": -0.79, "RPBE": -1.05, "ωB97M-V": -0.54}, {"member": "py", "note": "[Cu's share of the crystal] + 2 pyridine → CuI(py)₂. Its own record lists a doubt.", "r²SCAN+rVV10": 0.01, "HSE06-D3(BJ)": 0.52, "rev-vdW-DF2": -0.05, "RPBE": -0.27, "ωB97M-V": 0.25}], "agreement": {"margin": 0.03, "all methods but RPBE": {"on_each_member's_sign": {"agree": 1, "disagree": 2}, "on_each_pair's_order": {"agree": 2, "disagree": 1}}, "all methods": {"on_each_member's_sign": {"agree": 1, "disagree": 2}, "on_each_pair's_order": {"agree": 2, "disagree": 1}}, "HSE06-D3(BJ) against r²SCAN+rVV10": {"on_each_member's_sign": {"agree": 1, "disagree": 1, "too_close_to_tell": 1}, "on_each_pair's_order": {"agree": 2, "disagree": 1}, "mean_difference": 0.597, "mean_absolute_difference_as_percent_of_the_mean_size": 179.0, "mean_absolute_difference_in_changes_between_members_as_percent_of_their_mean_size": 38.2}, "rev-vdW-DF2 against r²SCAN+rVV10": {"on_each_member's_sign": {"agree": 2, "disagree": 0, "too_close_to_tell": 1}, "on_each_pair's_order": {"agree": 3, "disagree": 0}, "mean_difference": -0.00333, "mean_absolute_difference_as_percent_of_the_mean_size": 19.0, "mean_absolute_difference_in_changes_between_members_as_percent_of_their_mean_size": 16.9}, "ωB97M-V against r²SCAN+rVV10": {"on_each_member's_sign": {"agree": 1, "disagree": 1, "too_close_to_tell": 1}, "on_each_pair's_order": {"agree": 2, "disagree": 1}, "mean_difference": 0.473, "mean_absolute_difference_as_percent_of_the_mean_size": 142.0, "mean_absolute_difference_in_changes_between_members_as_percent_of_their_mean_size": 67.4}, "RPBE against r²SCAN+rVV10": {"on_each_member's_sign": {"agree": 2, "disagree": 0, "too_close_to_tell": 1}, "on_each_pair's_order": {"agree": 3, "disagree": 0}, "mean_difference": -0.33, "mean_absolute_difference_as_percent_of_the_mean_size": 99.0, "mean_absolute_difference_in_changes_between_members_as_percent_of_their_mean_size": 41.6}}}]}